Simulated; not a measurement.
{"series": "A film of wurtzite AlN (0001), 8 cation planes thick, at the polar bulk's lattice, between NiAl(110) electrodes, polarised upwards, with one N moved from the film's outermost layer into the electrode", "what_changes": "the defect's depth, from the bottom", "about": "These values are gathered from the members' own records, and the series may have further members that aren't given here. A pair of members is compared in the methods that have both. The methods disagree on it if two put it in opposite orders, each by more than any stated margin, and it's otherwise too close to tell if one is within that margin. Signs are counted likewise. A percentage is null where the mean size is within the margin. Agreement between methods doesn't show that they're right.", "quantities": [{"quantity": "the energy to make the defect, in eV", "methods_and_checks": ["Each is a shorted, periodic stack at 0 K, relaxed in r²SCAN+rVV10 in VASP from one domain, with interfaces that the learned potential PET-MAD proposed. The other methods are single points on that structure. The electrodes are strained onto the film, by amounts and in cells that can differ between members. An alloy is one ordered arrangement. A stack with an electrode of pure Fe, Co or Ni has collinear spin, and any other has no spin, even if it's magnetic. A defect can trade electrons with the electrodes, and a charged one is then a sheet of charge, which can cost more than a dilute one would. These energies have no measured values to be checked against. Faces of nearly the same energy can have very different barriers, and the search can miss a lower one. Between HfO₂, Hf₀.₅Zr₀.₅O₂ and ZrO₂ on one electrode, beyond the usual shift between those films, 30% of the barriers differed by over 0.25 eV (14% of their mean), and the worst by 2.5 eV, which can reverse the change on switching. So such a difference may come from the face that was found, and not from the film or electrode."], "members": [{"member": "at the bottom face", "note": "There is one in 42 Å², and the emptied site is -0.6 Å above the bottom cation plane and the atom is -3.5 Å above the bottom cation plane. It has doubts on a distorted electrode.", "r²SCAN+rVV10": 4.0, "PBEsol": 3.5, "LDA": 3.77, "RPBE": 3.01}, {"member": "at the top face", "note": "There is one in 42 Å², and the emptied site is 16.8 Å above the bottom cation plane and the atom is 21.0 Å above the bottom cation plane. It has doubts on a distorted electrode.", "r²SCAN+rVV10": 4.56, "PBEsol": 4.03, "LDA": 4.1, "RPBE": 4.06}], "agreement": {"margin": 0.05, "all methods": {"on_each_member's_sign": {"agree": 2, "disagree": 0}, "on_each_pair's_order": {"agree": 1, "disagree": 0}}, "PBEsol against r²SCAN+rVV10": {"on_each_member's_sign": {"agree": 2, "disagree": 0}, "on_each_pair's_order": {"agree": 1, "disagree": 0}, "mean_difference": -0.515, "mean_absolute_difference_as_percent_of_the_mean_size": 12.0, "mean_absolute_difference_in_changes_between_members_as_percent_of_their_mean_size": 5.4}, "LDA against r²SCAN+rVV10": {"on_each_member's_sign": {"agree": 2, "disagree": 0}, "on_each_pair's_order": {"agree": 1, "disagree": 0}, "mean_difference": -0.345, "mean_absolute_difference_as_percent_of_the_mean_size": 8.1, "mean_absolute_difference_in_changes_between_members_as_percent_of_their_mean_size": 41.1}, "RPBE against r²SCAN+rVV10": {"on_each_member's_sign": {"agree": 2, "disagree": 0}, "on_each_pair's_order": {"agree": 1, "disagree": 0}, "mean_difference": -0.745, "mean_absolute_difference_as_percent_of_the_mean_size": 17.4, "mean_absolute_difference_in_changes_between_members_as_percent_of_their_mean_size": 87.5}}}]}